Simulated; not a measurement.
{"formula": "Eu2MgReO6", "space_group": "P2_1/c", "property": "plasma frequency and Fermi velocity", "method": {"name": "r²SCAN", "program": "The DFT code and BoltzTraP2 26.3.1", "known_error": "In our tests on 28 metals, its plasma frequencies missed the measured ones by 13% in the median and were mostly too high, most of all in the magnets Fe and FeSn, at 1.7 and 2.6 times the measured."}, "notes": ["BoltzTraP2 interpolated the bands from 1743 irreducible k-points. The sums over the Fermi surface are at 300 K, without spin–orbit coupling. The plasma frequency is Drude's, unscreened. All electrons are taken to have one mean free path λ, which isn't calculated. Correlations that make electrons heavier are left out.", "r²SCAN puts europium's filled 4f states too high, so the real crystal may be a semiconductor, with no Fermi surface.", "These are the figures of the magnetic order that is given, and can change much with that order.", "The remaining notes are on the crystal's structure and ground state.", "r²SCAN can make the volume of a compound of divalent Eu 5% too small.", "The magnetic orders were compared without spin–orbit coupling, which is strong on Re, and can change which is lowest.", "r²SCAN can give a metal moments that are too large, or that the real one lacks, and can choose the wrong order."], "caution": "The crystal's structure or ground state is in some doubt; see the notes after the results.", "structure": {"cell": {"a": 5.515, "b": 5.591, "c": 9.588, "beta": 125.27}, "sites": [["Eu", "4e", 0.2426, 0.0387, 0.7497], ["Mg", "2a", 0, 0, 0], ["Re", "2d", 0.5, 0, 0.5], ["O", "4e", 0.1802, 0.2024, 0.4619], ["O", "4e", 0.256, 0.715, 0.4593], ["O", "4e", 0.3318, 0.0189, 0.2563]], "relaxed_in": "r²SCAN", "starting_structure": "a guess, made by putting other elements into another crystal's structure, and relaxing or resizing it with learned potentials"}, "values": {"plasma_frequency_eV": 0.63, "rms_fermi_velocity_1e5_m_per_s": 0.54, "resistivity_times_mean_free_path_1e-16_ohm_m2": 74.2, "lowest_plasma_frequency_eV": 0.54, "highest_plasma_frequency_eV": 0.68, "resistivity_times_mean_free_path_along_best_axis_1e-16_ohm_m2": 65.8, "resistivity_times_mean_free_path_along_worst_axis_1e-16_ohm_m2": 99.5, "spin_polarisation_of_current_percent": 100}, "ground_state": {"method": "r²SCAN", "program": "dft", "energy_above_hull_meV_per_atom": 0, "magnetic_order": "ferromagnetic"}, "notes_on_the_results": {"notes": ["The plasma frequency is 0.68 eV along b, 0.66 at 9° from a and 0.54 at 9° from the normal to the ab plane, with a root mean square of 0.63.", "The resistivity times λ is 65.8 × 10⁻¹⁶ Ω m² along b, 65.9 at 11° from a and 99.5 at 11° from the normal to the ab plane, with a harmonic mean of 74.2.", "The mean plasma frequency is 0.63 eV for the majority spin and 0.00 eV for the minority spin, which add in squares. In these sums the two spins have 0.63 and 0.00 states per eV and atom. With one relaxation time, the current's spin polarisation is 100%, in favour of the majority spin.", "The remaining notes are on the crystal's structure and ground state.", "Learned potentials relaxed some other structures of this formula and put them higher, and DFT didn't calculate them, so one may still be lower.", "r²SCAN puts europium's filled 4f states too high, which often closes a gap, and then makes its magnetic order unreliable. In that functional the crystal's electrons nearly fill whole bands, so the real one may well be a semiconductor."]}, "run_times": {"this_property": ["r²SCAN single point with band energies, 12 runs (20 atoms, 512 k-points, spin-polarised): from 51 s (bands at 348 k-points) to 2.5 min (bands at 320 k-points) on 16 vCPUs, summing to 15 min.", "BoltzTraP2, band interpolation and Boltzmann transport, 4 runs (20 atoms, 20 bands): from 8 s (88 irreducible k-points) to 26 s (1,743 irreducible k-points) on 4 vCPUs (AMD EPYC), summing to 55 s.", "Together these used 4.1 vCPU-hours."]}}